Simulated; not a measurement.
{"formula": "Cm6ZrO12", "space_group": "R-3", "property": "orbital make-up of the electronic states", "method": {"name": "r²SCAN, with Löwdin's projections of the states", "program": "our DFT code", "known_error": "In our tests on 61 crystals, our DFT code and VASP agreed within 0.05 eV on a centre and 1 point on a share nine times in ten, but another choice of orbitals often changes a share by 10 to 60% of itself, and typically moves a centre by 0.1 eV, or by 0.3 for an early metal's d and 0.7 for a metal's p."}, "notes": ["Our DFT code projects the states on free atoms' orbitals, made orthogonal by Löwdin's method, and our own script averages over energy, so counts and shares are approximate.", "A shell's centre is the mean energy of the middle 80% of its filled states, over all its element's atoms, and its marks are the means around their 10% and 90% points. Its count includes its share of the bonds, so a formally empty shell has one too.", "What a shell has below the lowest energy that is counted, as in the 2s bands of N, O and F, is left out, so its count can be short.", "Energies are from the Fermi level, and states are counted down to −12 eV. A shell may have gaps between its marks, so its centre is a mean and needn't be a level. Weight in a distant band can pull a mark far out, and the centre too.", "In reality the 5f states of Cm are much changed by spin–orbit coupling and by correlation, which are left out, so their figures are only a rough guide.", "Densities of states are of both spins, and are converged to about 5%, except beside narrow peaks and in dips. Those at the Fermi level are averaged over about 0.1 eV, so beside a steep edge they take in its tail.", "The rest of the states lies in shells that aren't named, such as most elements' outer s, or in no orbital, as between the atoms. Most metals' empty p shells aren't projected on, so their neighbours' counts and shares take in part of that weight.", "The d shell of Cm is wide enough to take in part of the neighbours' states, so its weight in the filled states and at the Fermi level can be too high.", "The remaining notes are on the crystal's structure and ground state.", "Nearly all the compounds of Cm from which the hull is built are copies of like elements' compounds, so a missing competing phase is likelier than usual.", "A partly filled 5f shell has several states in r²SCAN, and a calculation can end in one that is up to 0.1 eV per atom above the lowest, with another gap and another ranking of the magnetic orders.", "The ground state's moments on curium are the spins alone, without the orbital moments that spin–orbit coupling brings. The real moments on curium, and their order, may be quite different, or they may vanish.", "r²SCAN can choose the wrong magnetic order in a metal."], "caution": "The crystal's structure or ground state is in some doubt; see the notes after the results.", "structure": {"cell": {"a": 10.056, "c": 9.571}, "sites": [["Cm", "18f", 0.0495, 0.2595, 0.6543], ["Zr", "3a", 0, 0, 0], ["O", "18f", 0.0355, 0.2224, 0.3996], ["O", "18f", 0.0392, 0.2001, 0.8918]], "relaxed_in": "r²SCAN", "starting_structure": "a guess, made by putting other elements into another crystal's structure, with its cell estimated from like compounds, by learned potentials and a fit to DFT's volumes"}, "values": {"filled_shells": {"Cm 6d": {"electrons_per_atom": 1.2, "centre_eV": -3.57, "lower_mark_eV": -4.6, "upper_mark_eV": -1.8}, "Cm 5f": {"electrons_per_atom": 7.0, "centre_eV": -1.6, "lower_mark_eV": -3.0, "upper_mark_eV": -0.7}, "Zr 4d": {"electrons_per_atom": 1.7, "centre_eV": -3.82, "lower_mark_eV": -4.6, "upper_mark_eV": -2.3}, "O 2p": {"electrons_per_atom": 4.8, "centre_eV": -3.0, "lower_mark_eV": -4.3, "upper_mark_eV": -1.3}}, "states_at_the_fermi_level_per_eV_per_atom": 0.35, "mean_states_per_eV_per_atom_in_ranges_from_the_fermi_level": {"−1.5 to 0 eV": 0.86, "−0.3 to 0 eV": 0.5, "0 to 0.3 eV": 0.34, "0 to 1.5 eV": 0.069}, "shares_at_the_fermi_level_percent": {"Cm 5f": 51, "O 2p": 44, "Cm 6d": 2, "the rest": 3}, "states_at_the_fermi_level_per_eV_per_atom_of_its_element": {"Cm 6d": 0.022, "Cm 5f": 0.56, "Zr 4d": 0.02, "O 2p": 0.24}}, "ground_state": {"method": "r²SCAN", "program": "our DFT code", "energy_above_hull_meV_per_atom": 0, "magnetic_order": "ferromagnetic"}, "notes_on_the_results": {"notes": ["Within 1.5 eV of the Fermi level the density of states, per eV and atom and averaged over about 0.1 eV, is highest (2.89) at the lower end of that range. Within 1.5 eV of the Fermi level it is lowest (0.000) at the upper end of that range.", "The remaining notes are on the crystal's structure and ground state.", "r²SCAN puts the filled 5f levels of curium too high and the empty ones too low, which can close a gap, and then makes its magnetic order unreliable. Such salts are usually insulators, so the real crystal may well have a gap.", "Spin–orbit coupling takes the ground state's density of states at the Fermi level from 0.35 to 0.47 per eV per atom."]}, "run_times": {"this_property": ["Our DFT code, r²SCAN single point with density of states (19 atoms, 6×6×6 k-mesh, 10×10×10 k-mesh for the density of states, spin-polarised): 67 s on 16 vCPUs (AMD EPYC)."]}}